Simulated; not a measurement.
{"formula": "V12NiGe3", "space_group": "Pmmm", "property": "magnetic ground state among collinear orders", "method": {"name": "r²SCAN", "program": "dft", "known_error": "On metals of V to Ni other than oxides and halides in our tests, it told rightly whether a magnet has a net moment or is an antiferromagnet in 82 of 96, made strong magnets' net moments 14% too large on average, and gave moments to 13 of 22 that have no magnetic order. Its competing phases and elements may have used any of our builds. Put on one zero, their energies agreed within 0.13 meV per atom in nine of ten, but about one magnetic run in fifty ended in another state."}, "notes": ["The moments are spins alone, and a site's is that within a sphere whose radius is about 0.4 of its atom's shortest bond.", "A label such as V1 counts that element's sites, in the structure's order.", "Plain r²SCAN's moments in the antiferromagnetic metals that we tested were about right where the measured ones are large, but 1 to 2 μB too high where those are about 2 μB or less. Plain r²SCAN also gives moments, small or large, to many metals that have no magnetic order."], "caution": "Some of these results are doubtful; see the notes after them.", "structure": {"cell": {"a": 4.715, "b": 4.718, "c": 9.426}, "sites": [["V", "2m", 0, 0.2557, 0], ["V", "2n", 0, 0.247, 0.5], ["V", "2s", 0.5, 0, 0.1171], ["V", "2s", 0.5, 0, 0.3693], ["V", "4x", 0.2514, 0.5, 0.2467], ["Ni", "1f", 0.5, 0.5, 0], ["Ge", "1h", 0.5, 0.5, 0.5], ["Ge", "2q", 0, 0, 0.2507]], "relaxed_in": "r²SCAN", "starting_structure": "a guess, made by putting other elements into another crystal's structure, and relaxing or resizing it with learned potentials"}, "values": {"magnetic_order": "antiferromagnetic", "kind_of_order_is_decided_in_this_method": false, "net_moment_μB_per_formula_unit": 0.0, "site_moments_μB": {"V1": [0.37, -0.37], "V3": [0.39, -0.39], "V4": [0.44, -0.44], "V5": [0.29, -0.29], "Ni": [0.17, -0.17]}, "list_of_orders": [{"order": "the ground state's order (spins opposed in all of the V3–V4 pairs at 2.39 Å and all of the Ni–V1 pairs at 2.62 Å)", "energy_meV_per_magnetic_atom": -1.5}, {"order": "parallel spins (0.3 μB on only 1/5 of the V)", "energy_meV_per_magnetic_atom": 0}, {"order": "spins opposed in all of the V3–V4 pairs at 2.39 Å (0.3 μB on only 1/5 of the V)", "energy_meV_per_magnetic_atom": 0.5}]}, "ground_state": {"method": "r²SCAN", "program": "dft", "energy_above_hull_meV_per_atom": 15}, "notes_on_the_results": {"notes": ["By their coarse meshes of k-points, the list's energies can be several meV off.", "The magnetic order is undecided, since the lowest states are too close to rank with confidence. One of them has a net moment of 1.0 μB per formula unit, and the values are for another. Spins are parallel out to 2.34 Å, and opposed in all of the V3–V4 pairs at 2.38 Å and in none of the V1–V1 pairs at 2.41 Å. DFT often gives a metal weak moments that the real one lacks, so this one's may not be real.", "This is the lowest state found from 13 collinear starts. The list's distances and energies, per magnetic atom, are from rougher runs with fewer k-points, on the structure relaxed from parallel spins. With the two compared states relaxed and with the full k-points, this state lies 1.8 meV per magnetic atom below parallel spins. The list leaves out the state without moments, which lies at +2.4. The atoms that count as magnetic here are 5/6 of the V."]}}